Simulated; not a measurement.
{"formula": "FrPbCl3", "space_group": "P4/mbm", "property": "Bader charges", "method": {"name": "r²SCAN+rVV10, with Bader's analysis of the density", "program": "our DFT code", "known_error": "In our tests on over 100 crystals, our DFT code's and VASP's mean charges of an element differed by 0.01 e in the median, and by about 0.3 e at most, in perchlorates, where our DFT code's match a calculation with all the electrons."}, "notes": ["A Bader charge is not an oxidation state: in a salt it's usually smaller, and in an alloy it also counts how the atoms share the space.", "Our own script averages the atoms' charges, and gives any maximum of the density on a bond between two like atoms of a non-metal or metalloid to those atoms.", "The values leave out spin–orbit coupling.", "The remaining notes are on the crystal's structure and ground state.", "Nearly all the compounds of Fr from which the hull is built are copies of like elements' compounds, so a missing competing phase is likelier than usual.", "Without spin–orbit coupling, the gap in r²SCAN+rVV10 of a halide of Tl or Pb is typically about 10% too narrow.", "With spin–orbit coupling a gap in r²SCAN+rVV10 is usually too narrow, so it needn't be nearer the real one than the gap without."], "values": {"mean_charges_e": {"Fr": 0.9, "Pb": 1.32, "Cl": -0.74}, "mean_basin_volumes_Å3": {"Fr": 45.7, "Pb": 23.2, "Cl": 35.6}}, "structure": {"cell": {"a": 7.863, "c": 5.714}, "sites": [["Fr", "2c", 0, 0.5, 0.5], ["Pb", "2a", 0, 0, 0], ["Cl", "2b", 0, 0, 0.5], ["Cl", "4g", 0.1997, 0.6997, 0]], "relaxed_in": "r²SCAN+rVV10", "starting_structure": "a guess, made by putting other elements into another crystal's structure, with its cell estimated from like compounds, by learned potentials and a fit to DFT's volumes"}, "ground_state": {"method": "r²SCAN+rVV10", "program": "our DFT code", "energy_above_hull_meV_per_atom": 2, "magnetic_order": "none"}, "run_times": {"this_property": ["Our DFT code, r²SCAN+rVV10 single point with Bader charges (10 atoms, 175 k-points): 47 s on 4 vCPUs (Intel Xeon)."]}}